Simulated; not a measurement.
{"series": "Paramagnetic pairs with Zn on a site of Al in α-Al₂O₃, at the charge +2", "what_changes": "its partner (a small v is a vacancy)", "about": "These values are gathered from the members' own records, and the series may have further members that aren't given here. A pair of members is compared in the methods that have both. The methods disagree on it if two put it in opposite orders, each by more than any stated margin, and it's otherwise too close to tell if one is within that margin. Signs are counted likewise. A percentage is null where the mean size is within the margin. Agreement between methods doesn't show that they're right.", "quantities": [{"quantity": "the principal hyperfine coupling of ²⁷Al, for the shell and along the axis where it's largest in HSE06, in MHz", "methods_and_checks": ["These are calculated by DFT in VASP, in HSE06, a dielectric-dependent PBE0, r²SCAN and PBEsol, all at HSE06's static structure, with no spin–orbit coupling. Even in the hybrids, a small isotropic part can be off by tens of per cent or more for that reason, as each record's tests on radicals show. Each cell has one k-point. For the same spin density a coupling goes as 1/S. Against measured couplings, HSE06's median error in size was 7% for nuclei other than transition-metal guests' own, which passed our check, and 39% for those, which missed it: d³ and d⁵ ions were too small, and the d⁷ and d⁸ ions of Co, Ni and Cu too large."], "members": [{"member": "C_Al, S = 1", "HSE06": -15.0, "DD-PBE0": -15.4, "r²SCAN": -13.5, "PBEsol": -11.2}, {"member": "C_O, S = 1/2", "HSE06": 29.2, "DD-PBE0": 28.7, "r²SCAN": 24.4, "PBEsol": 36.3}, {"member": "H_i, S = 1", "HSE06": -13.8, "DD-PBE0": -14.2, "r²SCAN": -12.1, "PBEsol": -9.82}, {"member": "Y_Al, S = 3/2", "note": "another state is close", "HSE06": -8.93, "DD-PBE0": -9.24, "r²SCAN": -7.57, "PBEsol": -6.31}, {"member": "v_O, S = 1/2", "HSE06": -12.2, "DD-PBE0": -13.1, "r²SCAN": -10.5, "PBEsol": -9.03}], "agreement": {"margin": 1.0, "all methods": {"on_each_member's_sign": {"agree": 5, "disagree": 0}, "on_each_pair's_order": {"agree": 9, "disagree": 0, "too_close_to_tell": 1}}, "DD-PBE0 against HSE06": {"on_each_member's_sign": {"agree": 5, "disagree": 0}, "on_each_pair's_order": {"agree": 10, "disagree": 0}, "mean_difference": -0.502, "mean_absolute_difference_as_percent_of_the_mean_size": 3.2, "mean_absolute_difference_in_changes_between_members_as_percent_of_their_mean_size": 1.4}, "r²SCAN against HSE06": {"on_each_member's_sign": {"agree": 5, "disagree": 0}, "on_each_pair's_order": {"agree": 10, "disagree": 0}, "mean_difference": 0.292, "mean_absolute_difference_as_percent_of_the_mean_size": 14.0, "mean_absolute_difference_in_changes_between_members_as_percent_of_their_mean_size": 14.3}, "PBEsol against HSE06": {"on_each_member's_sign": {"agree": 5, "disagree": 0}, "on_each_pair's_order": {"agree": 9, "disagree": 0, "too_close_to_tell": 1}, "mean_difference": 4.13, "mean_absolute_difference_as_percent_of_the_mean_size": 26.1, "mean_absolute_difference_in_changes_between_members_as_percent_of_their_mean_size": 10.5}}}, {"quantity": "the principal hyperfine coupling of ¹⁷O, for the shell and along the axis where it's largest in HSE06, in MHz", "methods_and_checks": ["These are calculated by DFT in VASP, in HSE06, a dielectric-dependent PBE0, r²SCAN and PBEsol, all at HSE06's static structure, with no spin–orbit coupling. Even in the hybrids, a small isotropic part can be off by tens of per cent or more for that reason, as each record's tests on radicals show. Each cell has one k-point. For the same spin density a coupling goes as 1/S. Against measured couplings, HSE06's median error in size was 7% for nuclei other than transition-metal guests' own, which passed our check, and 39% for those, which missed it: d³ and d⁵ ions were too small, and the d⁷ and d⁸ ions of Co, Ni and Cu too large."], "members": [{"member": "C_Al, S = 1", "HSE06": -147.0, "DD-PBE0": -157.0, "r²SCAN": -146.0, "PBEsol": -92.9}, {"member": "C_O, S = 1/2", "HSE06": -41.3, "DD-PBE0": -42.5, "r²SCAN": -46.5, "PBEsol": -34.5}, {"member": "H_i, S = 1", "HSE06": -149.0, "DD-PBE0": -158.0, "r²SCAN": -156.0, "PBEsol": -99.0}, {"member": "Y_Al, S = 3/2", "note": "another state is close", "HSE06": -92.8, "DD-PBE0": -99.6, "r²SCAN": -92.3, "PBEsol": -60.8}, {"member": "v_O, S = 1/2", "HSE06": -97.6, "DD-PBE0": -106.0, "r²SCAN": -90.9, "PBEsol": -68.4}], "agreement": {"margin": 1.0, "all methods": {"on_each_member's_sign": {"agree": 5, "disagree": 0}, "on_each_pair's_order": {"agree": 8, "disagree": 1, "too_close_to_tell": 1}}, "DD-PBE0 against HSE06": {"on_each_member's_sign": {"agree": 5, "disagree": 0}, "on_each_pair's_order": {"agree": 9, "disagree": 0, "too_close_to_tell": 1}, "mean_difference": -7.08, "mean_absolute_difference_as_percent_of_the_mean_size": 6.7, "mean_absolute_difference_in_changes_between_members_as_percent_of_their_mean_size": 7.3}, "r²SCAN against HSE06": {"on_each_member's_sign": {"agree": 5, "disagree": 0}, "on_each_pair's_order": {"agree": 9, "disagree": 1}, "mean_difference": -0.8, "mean_absolute_difference_as_percent_of_the_mean_size": 3.9, "mean_absolute_difference_in_changes_between_members_as_percent_of_their_mean_size": 12.5}, "PBEsol against HSE06": {"on_each_member's_sign": {"agree": 5, "disagree": 0}, "on_each_pair's_order": {"agree": 10, "disagree": 0}, "mean_difference": 34.4, "mean_absolute_difference_as_percent_of_the_mean_size": 32.6, "mean_absolute_difference_in_changes_between_members_as_percent_of_their_mean_size": 42.8}}}]}